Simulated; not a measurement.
{"property": "segregation of a dopant, solute or vacancy to a planar fault", "host": "Cu", "host_structure": "fcc", "fault": "intrinsic stacking fault on (1 1 1)", "guest": "interstitial O", "series": ["Interstitials at the intrinsic stacking fault on (1 1 1) in fcc Cu"], "definition": "A segregation energy is that of the cell with the guest at a site, less that with it at the reference, 10.3 Å from the fault's middle. A negative one means that the fault binds the guest.", "method": "r²SCAN, with plane waves and PAW, in a fixed periodic cell of 132 sites, in which the faults lie 23 Å apart and the guest 8.8 Å from its images. The learned potential PET-MAD, which knows no charge, relaxed 13 starts, in the empty spheres near the fault and far from it. r²SCAN relaxed every atom from 6 starts, among them the potential's lowest forms, keeping each start's symmetry. The plane waves faded out smoothly about a cutoff of 540 eV, with Gaussian smearing of 0.2 eV, and energies are taken to zero width. It was relaxed on 4×4×1 k-points, and its energy is on 7×7×2. The DFT code's search for lower electronic states ran on each final structure, on the coarser mesh, and included magnetic ones. PBEsol and RPBE repeated the main sites as single points on r²SCAN's structures, at 510 and 510 eV. The structures were scaled by 0.997 for PBEsol and 1.027 for RPBE, which brings the pure host to that functional's own volume. There is no spin–orbit coupling, and no vibration or temperature. Neighbours are listed out to 3.08 Å, or to 1.22 times the nearest one's distance if that is more.", "known_errors": "These segregation energies haven't been checked against measurements. Wider or longer cells, or denser k-meshes, moved the energies of ten substitutional solutes in nonmagnetic elemental metals by 0.005 eV (5%) on average, and at most by 0.02. Larger cells weren't tried in compounds. A search with three times the starts and no symmetry changed one of 13 cases drawn at random, none of them an interstitial, by over 0.01 eV. That was Ni in TiN, by 0.06, which can leave its site in several directions. A metal's expansion is an estimate, corrected by the finer mesh's stress and a guessed stiffness, and can differ by 0.05 Å from its relaxed structure's.", "segregation_energy_on_the_lowest_site_found_in_the_fault's_own_layers_eV": {"r2SCAN": -0.28, "PBEsol": -0.267, "RPBE": -0.221}, "agreement": "The methods agree on the sign. They span 0.059, or 23% of their mean size.", "sites": [{"height_ang": 0.0, "segregation_energy_eV": {"r2SCAN": -0.28, "PBEsol": -0.267, "RPBE": -0.221}, "r2SCAN": {"neighbours_ang": "6 Cu at 1.969", "bader_charge_e": -1.16, "segregation_on_the_coarser_mesh_eV": -0.234}}, {"height_ang": 1.02, "segregation_energy_eV": {"r2SCAN": 0.369}, "r2SCAN": {"neighbours_ang": "3 Cu at 1.846, 1 Cu at 2.071, 1 Cu at 2.089, 3 Cu at 2.901", "bader_charge_e": -1.11, "segregation_on_the_coarser_mesh_eV": 0.422}}, {"height_ang": 2.01, "segregation_energy_eV": {"r2SCAN": -0.167}, "r2SCAN": {"neighbours_ang": "3 Cu at 1.951, 3 Cu at 1.979", "bader_charge_e": -1.16, "segregation_on_the_coarser_mesh_eV": -0.159}}, {"height_ang": -4.13, "segregation_energy_eV": {"r2SCAN": -0.016}, "r2SCAN": {"neighbours_ang": "6 Cu at 1.963", "bader_charge_e": -1.17, "segregation_on_the_coarser_mesh_eV": -0.031}}, {"height_ang": -10.33, "role": "the reference", "stands_at_eV": 0.0, "r2SCAN": {"neighbours_ang": "6 Cu at 1.963", "bader_charge_e": -1.17}}, {"height_ang": -10.79, "segregation_energy_eV": {"r2SCAN": 0.473}, "r2SCAN": {"neighbours_ang": "1 Cu at 1.844, 3 Cu at 1.852, 6 Cu at 2.975, 3 Cu at 2.980, 3 Cu at 3.078", "bader_charge_e": -1.09, "segregation_on_the_coarser_mesh_eV": 0.463}}], "relaxation_volume_at_the_reference_from_the_cell's_pressure_r2SCAN_ang3": 11.6, "clean_fault_r2SCAN": {"energy_mJ_per_m2": 50.4, "expansion_along_the_normal_ang": 0.01, "volume_for_each_site_ang3": 11.43}, "perfect_crystal_r2SCAN": {"space_group": "Fm-3m (225)", "unstrained_cell_to_which_the_indices_refer": {"a_ang": 3.576, "b_ang": 3.576, "c_ang": 3.576, "alpha": 90.0, "beta": 90.0, "gamma": 90.0}, "bulk_modulus_at_fixed_shape_and_sites_GPa": 162}, "structures_r2SCAN": {"about": "The atoms are those nearest the guest, in Å from it, with z along the fault's normal.", "cell_ang": [[7.585, -4.379, 0.0], [0.0, 8.759, 0.0], [0.0, 0.0, 22.719]], "at_a_height_of_0.0_ang": ["O 0.000 0.000 0.000", "Cu 1.381 0.797 -1.155", "Cu -1.381 -0.797 1.155", "Cu 0.000 -1.594 -1.155", "Cu 1.381 -0.797 1.155", "Cu -1.381 0.797 -1.155", "Cu 0.000 1.594 1.155", "Cu 2.545 1.469 1.051", "Cu -2.545 -1.469 -1.051", "Cu 0.000 -2.938 1.051", "Cu 2.545 -1.469 -1.051", "Cu -2.545 1.469 1.051", "Cu 0.000 2.938 -1.051", "Cu 1.269 0.733 3.156", "Cu -1.269 -0.733 -3.156", "Cu 1.269 -0.733 -3.156", "Cu 0.000 -1.465 3.156", "Cu 0.000 1.465 -3.156", "Cu -1.269 0.733 3.156", "Cu 1.273 -3.670 -1.045", "Cu 2.542 -2.937 1.045", "Cu -2.542 2.937 -1.045", "Cu -1.273 3.670 1.045", "Cu 2.552 1.473 -3.150", "Cu -2.552 -1.473 3.150", "Cu 0.000 -2.947 -3.150", "Cu 2.552 -1.473 3.150", "Cu -2.552 1.473 -3.150", "Cu 0.000 2.947 3.150"], "at_the_reference": ["O 0.000 0.000 0.000", "Cu -1.378 -0.796 -1.148", "Cu 0.000 1.591 -1.148", "Cu 1.378 -0.796 -1.148", "Cu 1.378 0.795 1.150", "Cu 0.000 -1.591 1.150", "Cu -1.378 0.795 1.150", "Cu 2.547 1.470 -1.048", "Cu -2.547 -1.470 1.050", "Cu 0.000 -2.941 -1.048", "Cu 2.547 -1.470 1.050", "Cu -2.547 1.470 -1.048", "Cu 0.000 2.941 1.050", "Cu 0.000 0.000 -3.155", "Cu 0.000 0.000 3.156", "Cu -1.275 3.667 -1.043", "Cu 1.275 -3.667 1.044", "Cu 2.538 -2.937 -1.043", "Cu -2.538 2.937 1.044", "Cu 1.281 2.198 -3.141", "Cu 2.544 0.010 -3.141", "Cu -1.263 -2.208 -3.141", "Cu 1.263 -2.208 -3.141", "Cu -2.544 0.010 -3.141", "Cu -1.281 2.198 -3.141", "Cu 1.263 2.208 3.142", "Cu 2.544 -0.010 3.142", "Cu -1.281 -2.198 3.142", "Cu 1.281 -2.198 3.142", "Cu -2.544 -0.010 3.142"]}, "run_times": ["r²SCAN relaxation of the perfect crystal, in the DFT code (1 atoms): 12 s on 8 vCPUs (AMD EPYC).", "r²SCAN relaxation of a fault, with single points of it and of the perfect crystal, in the DFT code (11 atoms): 221 s on 16 vCPUs (AMD EPYC).", "a search of a guest's sites and forms on the learned potential PET-MAD (132 atoms): 58 s on 16 vCPUs (AMD EPYC).", "r²SCAN runs of the wide cell without a guest, in the DFT code, 2 runs (132 atoms): 53 to 160 s each on 16 vCPUs (AMD EPYC).", "r²SCAN relaxation and single point of a guest at one site, in the DFT code, 6 runs (133 atoms): 778 to 1,287 s each on 16 vCPUs (AMD EPYC).", "PBEsol search for the perfect crystal's volume, in the DFT code (1 atoms): 4 s on 8 vCPUs (AMD EPYC).", "PBEsol single points on r²SCAN's structures, in the DFT code, 2 runs (133 atoms): 232 to 357 s each on 16 vCPUs (AMD EPYC).", "RPBE search for the perfect crystal's volume, in the DFT code (1 atoms): 6 s on 8 vCPUs (AMD EPYC).", "RPBE single points on r²SCAN's structures, in the DFT code, 2 runs (133 atoms): 253 to 304 s each on 16 vCPUs (AMD EPYC)."]}